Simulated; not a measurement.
{"series": "OH replaced by Cl, on AlN(10-10), with one OH on each top Al and one H on each top N", "what_changes": "the coverage", "about": "These values are gathered from the members' own records, and the series may have further members that aren't given here. A pair of members is compared in the methods that have both. The methods disagree on it if two put it in opposite orders, each by more than any stated margin, and it's otherwise too close to tell if one is within that margin. Signs are counted likewise. A percentage is null where the mean size is within the margin. Agreement between methods doesn't show that they're right.", "quantities": [{"quantity": "the mean energy of OH(surface) + HCl(g) → Cl(surface) + H₂O(g), in eV", "methods_and_checks": ["r²SCAN+rVV10, on the lowest structures that a search on learned potentials and DFT's relaxations found. A mean or a change counts from the starting surface. RPBE, rev-vdW-DF2 and HSE06 are single points on the r²SCAN+rVV10 structures and lattice, and of those only rev-vdW-DF2 has dispersion. The cell keeps the untreated lattice, so a modified layer can be strained. Energies have no zero-point, thermal or spin–orbit terms, and none is a barrier. These values haven't been checked against measurements. "], "members": [{"member": "1.1 per nm², or 1/6 for each (1×1) cell of the unreconstructed face", "note": "The added atoms lie on the surface, and break none of its back bonds. Its own record lists a doubt.", "r²SCAN+rVV10": -0.19, "RPBE": -0.12, "rev-vdW-DF2": -0.17, "HSE06": -0.18}, {"member": "2.2 per nm², or 1/3 for each (1×1) cell of the unreconstructed face", "note": "The added atoms lie on the surface, and break none of its back bonds. Its own record lists a doubt.", "r²SCAN+rVV10": -0.17, "RPBE": -0.09, "rev-vdW-DF2": -0.14, "HSE06": -0.15}, {"member": "4.3 per nm², or 2/3 for each (1×1) cell of the unreconstructed face", "note": "The added atoms lie on the surface, and break none of its back bonds. Its own record lists a doubt.", "r²SCAN+rVV10": -0.11, "RPBE": -0.03, "rev-vdW-DF2": -0.09, "HSE06": -0.1}, {"member": "6.5 per nm², or 1 for each (1×1) cell of the unreconstructed face", "note": "The added atoms lie on the surface, and break none of its back bonds. Its own record lists a doubt.", "r²SCAN+rVV10": -0.03, "RPBE": 0.04, "rev-vdW-DF2": -0.02, "HSE06": -0.03}], "agreement": {"margin": 0.03, "all methods": {"on_each_member's_sign": {"agree": 2, "disagree": 0, "too_close_to_tell": 2}, "on_each_pair's_order": {"agree": 5, "disagree": 0, "too_close_to_tell": 1}}, "RPBE against r²SCAN+rVV10": {"on_each_member's_sign": {"agree": 2, "disagree": 0, "too_close_to_tell": 2}, "on_each_pair's_order": {"agree": 5, "disagree": 0, "too_close_to_tell": 1}, "mean_difference": 0.075, "mean_absolute_difference_as_percent_of_the_mean_size": 60.0, "mean_absolute_difference_in_changes_between_members_as_percent_of_their_mean_size": 7.4}, "rev-vdW-DF2 against r²SCAN+rVV10": {"on_each_member's_sign": {"agree": 3, "disagree": 0, "too_close_to_tell": 1}, "on_each_pair's_order": {"agree": 5, "disagree": 0, "too_close_to_tell": 1}, "mean_difference": 0.02, "mean_absolute_difference_as_percent_of_the_mean_size": 16.0, "mean_absolute_difference_in_changes_between_members_as_percent_of_their_mean_size": 11.1}, "HSE06 against r²SCAN+rVV10": {"on_each_member's_sign": {"agree": 3, "disagree": 0, "too_close_to_tell": 1}, "on_each_pair's_order": {"agree": 5, "disagree": 0, "too_close_to_tell": 1}, "mean_difference": 0.01, "mean_absolute_difference_as_percent_of_the_mean_size": 8.0, "mean_absolute_difference_in_changes_between_members_as_percent_of_their_mean_size": 11.1}}}, {"quantity": "the rise of the vacuum level over the slab's inside, in eV", "methods_and_checks": ["r²SCAN+rVV10, on the lowest structures that a search on learned potentials and DFT's relaxations found. A mean or a change counts from the starting surface. RPBE, rev-vdW-DF2 and HSE06 are single points on the r²SCAN+rVV10 structures and lattice, and of those only rev-vdW-DF2 has dispersion. The cell keeps the untreated lattice, so a modified layer can be strained. Energies have no zero-point, thermal or spin–orbit terms, and none is a barrier. These values haven't been checked against measurements. "], "members": [{"member": "1.1 per nm², or 1/6 for each (1×1) cell of the unreconstructed face", "note": "Its own record lists a doubt.", "r²SCAN+rVV10": 0.34, "RPBE": 0.33, "rev-vdW-DF2": 0.33, "HSE06": 0.35}, {"member": "2.2 per nm², or 1/3 for each (1×1) cell of the unreconstructed face", "note": "Its own record lists a doubt.", "r²SCAN+rVV10": 0.62, "RPBE": 0.59, "rev-vdW-DF2": 0.59, "HSE06": 0.62}, {"member": "4.3 per nm², or 2/3 for each (1×1) cell of the unreconstructed face", "note": "Its own record lists a doubt.", "r²SCAN+rVV10": 1.15, "RPBE": 1.1, "rev-vdW-DF2": 1.09, "HSE06": 1.16}, {"member": "6.5 per nm², or 1 for each (1×1) cell of the unreconstructed face", "note": "Its own record lists a doubt.", "r²SCAN+rVV10": 1.59, "RPBE": 1.52, "rev-vdW-DF2": 1.5, "HSE06": 1.59}], "agreement": {"margin": 0.03, "all methods": {"on_each_member's_sign": {"agree": 4, "disagree": 0}, "on_each_pair's_order": {"agree": 6, "disagree": 0}}, "RPBE against r²SCAN+rVV10": {"on_each_member's_sign": {"agree": 4, "disagree": 0}, "on_each_pair's_order": {"agree": 6, "disagree": 0}, "mean_difference": -0.04, "mean_absolute_difference_as_percent_of_the_mean_size": 4.3, "mean_absolute_difference_in_changes_between_members_as_percent_of_their_mean_size": 4.7}, "rev-vdW-DF2 against r²SCAN+rVV10": {"on_each_member's_sign": {"agree": 4, "disagree": 0}, "on_each_pair's_order": {"agree": 6, "disagree": 0}, "mean_difference": -0.0475, "mean_absolute_difference_as_percent_of_the_mean_size": 5.1, "mean_absolute_difference_in_changes_between_members_as_percent_of_their_mean_size": 6.3}, "HSE06 against r²SCAN+rVV10": {"on_each_member's_sign": {"agree": 4, "disagree": 0}, "on_each_pair's_order": {"agree": 6, "disagree": 0}, "mean_difference": 0.005, "mean_absolute_difference_as_percent_of_the_mean_size": 0.5, "mean_absolute_difference_in_changes_between_members_as_percent_of_their_mean_size": 0.9}}}, {"quantity": "the energy to take off AlCl₃(g), in eV", "methods_and_checks": ["r²SCAN+rVV10. Each value is one local removal from the lowest structure that a search found, with ligands from within 5 Å. What stays behind was only relaxed, so a value is an upper bound, and can jump by several eV between members with the atom that was within reach and how well its hole heals. All the methods share those structures, so their agreement doesn't make such a jump a trend in etching. None has been checked against a measurement. RPBE, rev-vdW-DF2 and HSE06 are single points on the r²SCAN+rVV10 structures and lattice, and of those only rev-vdW-DF2 has dispersion. The cell keeps the untreated lattice, so a modified layer can be strained. Energies have no zero-point, thermal or spin–orbit terms, and none is a barrier."], "members": [{"member": "4.3 per nm², or 2/3 for each (1×1) cell of the unreconstructed face", "note": "Bonds cut: 3 Al–N and 2 Al–Cl. It had 1 of its 3 ligands, and took 2 from other atoms. Its own record lists a doubt.", "r²SCAN+rVV10": 6.83, "RPBE": 4.62, "rev-vdW-DF2": 6.31, "HSE06": 5.95}, {"member": "6.5 per nm², or 1 for each (1×1) cell of the unreconstructed face", "note": "Bonds cut: 3 Al–N and 2 Al–Cl. It had 1 of its 3 ligands, and took 2 from other atoms. Its own record lists a doubt.", "r²SCAN+rVV10": 6.46, "RPBE": 4.22, "rev-vdW-DF2": 6.0, "HSE06": 5.6}], "agreement": {"margin": 0.03, "all methods": {"on_each_member's_sign": {"agree": 2, "disagree": 0}, "on_each_pair's_order": {"agree": 1, "disagree": 0}}, "RPBE against r²SCAN+rVV10": {"on_each_member's_sign": {"agree": 2, "disagree": 0}, "on_each_pair's_order": {"agree": 1, "disagree": 0}, "mean_difference": -2.23, "mean_absolute_difference_as_percent_of_the_mean_size": 33.5, "mean_absolute_difference_in_changes_between_members_as_percent_of_their_mean_size": 8.1}, "rev-vdW-DF2 against r²SCAN+rVV10": {"on_each_member's_sign": {"agree": 2, "disagree": 0}, "on_each_pair's_order": {"agree": 1, "disagree": 0}, "mean_difference": -0.49, "mean_absolute_difference_as_percent_of_the_mean_size": 7.4, "mean_absolute_difference_in_changes_between_members_as_percent_of_their_mean_size": 16.2}, "HSE06 against r²SCAN+rVV10": {"on_each_member's_sign": {"agree": 2, "disagree": 0}, "on_each_pair's_order": {"agree": 1, "disagree": 0}, "mean_difference": -0.87, "mean_absolute_difference_as_percent_of_the_mean_size": 13.1, "mean_absolute_difference_in_changes_between_members_as_percent_of_their_mean_size": 5.4}}}]}